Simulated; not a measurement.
{"formula": "Al3AsTe3", "space_group": "Cm", "property": "lattice thermal conductivity", "of": {"temperature_K": 300}, "method": {"name": "the phonons' Boltzmann equation with three-phonon, four-phonon and isotope scattering, and wave-like tunnelling between branches, on forces from r²SCAN+rVV10", "program": "The DFT code, phono3py 4.13 and FourPhonon 1.3, with our own scripts for the force constants", "known_error": "In our test of r²SCAN near 300 K on 44 crystals that are bonded in three dimensions, it lay typically 13% above single crystals' measured values and 50% above polycrystals', and one in ten was off by a factor of 2."}, "notes": ["The crystal is taken as perfectly ordered, and any mixing of its elements on one kind of site, as in a solid solution, would usually lower the conductivity, and greatly if their masses differ widely.", "The conductivity is a mean over directions, for the perfect lattice as it is at 0 K, whether or not that survives to this temperature.", "The force constants were fitted to the forces in 206 randomly displaced supercells, with Born charges found by perturbation theory with r²SCAN.", "The strongest bonds set the cubic forces' share, which says little of a loosely held atom.", "The carriers' medians are weighted by the heat that each mode carries, and that of the free path needn't be the product of the other two. These medians follow whichever modes still carry the heat, so more scattering can raise them.", "The carriers' speed along a direction is only its part that way, and the figures that name no direction are of the mean.", "Branches are counted from the lowest at each wavevector.", "The phonons' mesh has 1,530 wavevectors, and a listed mode's share of the heat is that of all its equivalent wavevectors together. The modes nearest Γ also stand for the longer waves that the mesh misses, so their shares, and those of the lowest frequencies, depend on the mesh.", "The grains' walls are taken to scatter every phonon. The values by axis within one grain include tunnelling.", "An element's sites are numbered in the order in which the structure lists them.", "Wavevectors q are in the reciprocal axes of the conventional cell.", "The values leave out spin–orbit coupling.", "The remaining notes are on the crystal's structure and ground state.", "Without spin–orbit coupling, a narrow gap in r²SCAN+rVV10 of a compound of Sb, Te, Hg or Tl can be too wide as well as too narrow."], "values": {"conductivity_W_per_m_K": 7.8, "conductivity_by_axis_W_per_m_K": {"a": 5.5, "b": 12, "c": 5.9}, "principal_conductivities_W_per_m_K": [5.0, 6.3, 12], "isotopically_pure_conductivity_W_per_m_K": 8.2, "conductivity_in_100_nm_grains_W_per_m_K": 4.8, "conductivity_by_axis_within_one_100_nm_grain_W_per_m_K": {"a": 3.1, "b": 8.0, "c": 3.5}, "frequency_below_which_heat_is_carried_in_100_nm_grains_cm-1": {"50%": 61, "90%": 107}, "percent_of_heat_by_the_lowest_three_branches_in_100_nm_grains": 48, "lattice_thermal_diffusivity_mm2_per_s": 5.9, "isochoric_heat_capacity_MJ_per_m3_K": 1.32, "heat_carriers": {"median_free_path_nm": 45, "median_speed_km_per_s": 1.7, "median_lifetime_ps": 27, "percent_of_heat_capacity_that_carries_half_the_heat": 3.9}, "heat_carriers_along_the_best_direction": {"median_speed_km_per_s": 1.4, "median_lifetime_ps": 24, "percent_of_heat_capacity_that_carries_half_the_heat": 3.8}, "heat_carriers_along_the_worst_direction": {"median_speed_km_per_s": 1.2, "median_lifetime_ps": 35, "percent_of_heat_capacity_that_carries_half_the_heat": 0.89}, "frequency_below_which_heat_is_carried_cm-1": {"50%": 52, "90%": 96}, "percent_of_heat_by_frequency_cm-1": {"0 to 20": 11, "20 to 40": 24, "40 to 60": 26, "60 to 80": 19, "80 to 100": 12, "100 to 120": 4, "120 to 140": 1, "over 140": 4}, "percent_of_heat_by_branch": {"1": 22, "2": 23, "3": 15, "4": 9, "5": 6, "6": 7, "7 to 21": 18}, "modes_that_carry_the_most_heat": [{"branch": 3, "at": "q = (1/5, 0, 0)", "equivalent_wavevectors": 2, "frequency_cm-1": 22, "speed_km_per_s": 4.4, "lifetime_ps": 78, "percent_of_heat": 1.0}, {"branch": 3, "at": "q = (0, 1/17, 0)", "equivalent_wavevectors": 2, "frequency_cm-1": 21, "speed_km_per_s": 4.2, "lifetime_ps": 89, "percent_of_heat": 1.0}, {"branch": 1, "at": "q = (1/5, 1/17, 0)", "equivalent_wavevectors": 4, "frequency_cm-1": 15, "speed_km_per_s": 2.5, "lifetime_ps": 140, "percent_of_heat": 1.0}, {"branch": 3, "at": "q = (0, 0, 1/9)", "equivalent_wavevectors": 2, "frequency_cm-1": 22, "speed_km_per_s": 4.2, "lifetime_ps": 76, "percent_of_heat": 0.9}, {"branch": 3, "at": "q = (1/5, 1/17, 0)", "equivalent_wavevectors": 4, "frequency_cm-1": 27, "speed_km_per_s": 3.6, "lifetime_ps": 61, "percent_of_heat": 0.9}, {"branch": 1, "at": "q = (1/5, 0, 0)", "equivalent_wavevectors": 2, "frequency_cm-1": 10, "speed_km_per_s": 2.1, "lifetime_ps": 290, "percent_of_heat": 0.9}, {"branch": 2, "at": "q = (0, 1/17, 1/9)", "equivalent_wavevectors": 4, "frequency_cm-1": 19, "speed_km_per_s": 2.9, "lifetime_ps": 88, "percent_of_heat": 0.9}, {"branch": 2, "at": "q = (0, 1/17, 0)", "equivalent_wavevectors": 2, "frequency_cm-1": 13, "speed_km_per_s": 2.7, "lifetime_ps": 180, "percent_of_heat": 0.8}], "heat_capacity_weighted_anharmonic_linewidth_percent_of_frequency": 0.59, "cubic_forces_at_classical_thermal_displacements_percent_of_harmonic": 17, "four_phonon_percent_of_heat_carrying_phonons_scattering": 12, "tunnelling_percent_of_conductivity": 0}, "structure": {"cell": {"a": 13.712, "b": 4.106, "c": 7.215, "beta": 99.01}, "sites": [["Al", "2a", 0, 0, 0], ["Al", "2a", 0.2459, 0, 0.7811], ["Al", "2a", 0.4973, 0, 0.5325], ["As", "2a", 0.4299, 0, 0.8302], ["Te", "2a", 0.1869, 0, 0.0964], ["Te", "2a", 0.6904, 0, 0.554], ["Te", "2a", 0.9228, 0, 0.3243]], "relaxed_in": "r²SCAN+rVV10", "starting_structure": "a guess, made by putting other elements into a known structure and scaling its cell"}, "ground_state": {"method": "r²SCAN+rVV10", "program": "dft", "energy_above_hull_meV_per_atom": 23, "magnetic_order": "none"}, "notes_on_the_results": {"notes": ["The direction of the lowest principal value lies 30° from the normal to b and c.", "The conductivity would be 17% higher without four-phonon scattering, and 6% lower in the relaxation-time approximation.", "Our own correction for the longest sound waves, which phono3py's mesh samples poorly, gives 7% of the conductivity.", "By the fitted force constants, the lowest optical mode at Γ is 39 cm⁻¹, moving the atoms mostly along b, with 85% of its kinetic energy on Te (69% on Te1 and 15% on Te3); and the lowest mode of the waves that double the cell, at the zone-boundary point q = (1, 0, 0), is 31 cm⁻¹, moving the atoms mostly along b, with 98% of its kinetic energy on Te (91% on Te1). Under 40 cm⁻¹ the fit can be off by tens of cm⁻¹, and can hide a weak instability. A mode can be low because its atoms are heavy, so these shares needn't show which atom is held most loosely.", "A separate calculation of its harmonic spectrum, by frozen waves, found no imaginary mode at its own wavevectors.", "The remaining notes are on the crystal's structure and ground state.", "Another structure of this formula, one built by analogy in space group Pmn2_1, lies 7 meV per atom below the crystal."]}, "run_times": {"this_property": ["Drawing of randomly displaced supercells: 2 s on 4 vCPUs (Intel Xeon).", "r²SCAN+rVV10 single point, 128 runs: from 5 s (35 atoms, 2×2×2 k-mesh) to 24 s (35 atoms, 3×3×3 k-mesh) on 16 vCPUs (AMD EPYC), summing to 21 min.", "r²SCAN+rVV10 single point, 82 runs: from 8 s (21 atoms, 2×2×2 k-mesh) to 30 s (28 atoms, 2×2×2 k-mesh) on 4 vCPUs (AMD EPYC), summing to 23 min.", "r²SCAN DFPT permittivity and Born charges with their ground state (7 atoms, 128 k-points, 784-point k-mesh for the density and further k-points of its own for the field's response): 88 s on 16 vCPUs (AMD EPYC).", "phono3py and FourPhonon, phonon Boltzmann transport with three-phonon scattering and randomly sampled four-phonon processes, after a fit of force constants to given forces (7 atoms, 1,530 three-phonon q-points): 9.0 min on 16 vCPUs (AMD EPYC).", "Together these used 10 vCPU-hours."]}}